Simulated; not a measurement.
{"material": "R-3m PdCoO₂(01-12) on C2/c Y₂GeO₅(10-1)", "family": "metals on semiconductors and insulators", "design": {"substrate": "Y2GeO5", "film": "PdCoO2", "fit": 1}, "method": "One abrupt interface between two stoichiometric slabs in vacuum, at 0 K, with the film strained to the substrate. Indices are on the axes of each space group's standard setting. Each crystal was relaxed beforehand in r²SCAN+rVV10 in VASP. The learned potential PET-MAD ranked its faces and endings, and with D3 chose the arrangement, and but for magnetic metals and some other magnets set the film's thinning and inner displacements and each slab's far face, which DFT holds as they are. r²SCAN+rVV10 in our DFT code (PAW, 480 eV, dipole correction) relaxed up to 6 Å on each side of the interface, and the same atoms of each slab alone, for up to three pairs of endings. The values are those of the pair with the highest work of separation less the cost of its two cuts, which is the potential's less what the bare slabs gain in DFT. Band edges are those of the unstrained bulk crystals in HSE06, plus any spin–orbit shift from r²SCAN in VASP, lined up by the atoms' potentials in each slab's middle, and followed to the interface along any field there.", "check_against_measurements": {"summary": "The barriers were compared with published measurements on 249 pairs, whatever face was measured and with a pair's two barriers related by its measured gap, and were 0.45 eV off for electrons and 0.53 for holes (root mean square), with the largest misses on wide gaps. Their differences between two substrates under one metal beat predicting none, though for electrons only narrowly without the gaps of over 5 eV, but those between two metals on one substrate didn't: they were 0.44 eV off against 0.38, though 70% of those measured at 0.2 eV or more had the right sign. The works were compared with those of 62 pairs, mostly from liquid drops on ceramics or glass and then raised by 28% (the median by which the solid metals' calculated surface energies exceed their liquids' measured surface tensions), and were 0.76 J/m² too high on average, most of all on nitrides, SiC and diamond, and their differences were worse than predicting none (1.04 against 0.54 J/m²). The dipole is unchecked. Where two metals' barriers were calculated to differ by 0.65 eV or more, the measured difference was typically a third of that, so a ranking of metals is the calculation's, and may not hold in real contacts. The 25 electron barriers that were calculated at 0.6 eV or less, with 1.5 eV or more for holes, were 0.5 eV too low on average. About a fifth of the library was added after this comparison: most of its magnets, ordered alloys and semimetals, every crystal of over 24 atoms, and those with Pr, Nd or a noble gas. Eleven electron barriers with those metals, seven of them Cr's, were then 0.77 eV off, or 0.43 without Cr on BN, which was 2.2 eV too low. Three more were stopped unfinished.", "properties": {"electron barrier": {"bar": "missed, with an error in a change of substrate of 0.63 eV, against a bar of 0.40 and 1.31 for predicting no change", "least_change_taken_as_resolved": "0.65 eV"}, "hole barrier": {"bar": "missed, with an error in a change of substrate of 0.80 eV, against a bar of 0.40 and 1.71 for predicting no change", "least_change_taken_as_resolved": "0.8 eV"}}, "failed": {"a barrier's change between two metals on one substrate": "an error of 0.44 eV, against a bar of 0.40 and 0.38 for predicting no change", "work of separation": "an error in a change of 1.04 J/m², against a bar of 0.45 and 0.54 for predicting no change"}}, "warnings": ["Only those faces of Y₂GeO₅ that have small cells were tried, so it may have one of lower energy.", "Nothing tests how far the two crystals would react in time, or whether this interface could be grown. Other faces, endings or oxygen contents can give very different values."], "caution": "Some of these results are doubtful; see the notes after them.", "substrate": {"formula": "Y2GeO5", "space_group": "C2/c", "lattice_lengths_A": [14.874, 6.804, 10.409], "face": "(10-1)", "cells_in_the_ending": 1, "outer_planes_before_relaxing": "O₂, Y₂O₂ at 0.4 Å, Ge₂O₂ at 1.0 Å, Y₂O₂ at 1.9 Å", "on_the_relaxed_bare_face": "each element's outermost atom lies at a depth of 0.0 Å for O, 0.7 Å for Y and 0.9 Å for Ge", "hse06_gap_eV": 5.86, "r2scan_rvv10_gap_without_spin_orbit_coupling_eV": 4.73, "spin_orbit_coupling_included": true, "bare_ionisation_energy_eV": 8.14, "bare_electron_affinity_eV": 2.28}, "film": {"formula": "PdCoO2", "space_group": "R-3m", "lattice_lengths_A": [2.817, 2.817, 17.74], "face": "(01-12)", "cells_in_the_ending": 1, "outer_planes_before_relaxing": "O, PdCo at 0.5 Å, O at 1.1 Å, O at 2.4 Å", "on_the_relaxed_bare_face": "each element's outermost atom lies at a depth of 0.0 Å for O, 0.5 Å for Co and 0.6 Å for Pd", "note": "The lattice lengths are the unstrained crystal's, and the bare levels the strained film's.", "bare_work_function_eV": 5.02}, "fit": "5 cells of PdCoO₂(01-12) on 1 of Y₂GeO₅(10-1), with [20-2-1] along [010], in 87.6 Å² and 228 atoms; the film is strained by +4.2% and −2.6% in the plane and −0.4% along its normal", "values": {"electron_barrier_eV": 2.52, "hole_barrier_eV": 3.35, "work_of_separation_J_per_m2": 1.29, "shortest_distance_across_A": 1.92, "interface_dipole_eV": 0.23}, "standard_errors": {}, "definitions": {"electron_barrier_eV": "The substrate's conduction edge less the Fermi level.", "hole_barrier_eV": "The Fermi level less the substrate's valence edge.", "work_of_separation_J_per_m2": "The energy to part the interface into two relaxed slabs, with the film still strained.", "shortest_distance_across_A": "The shortest distance between an atom of the substrate and one of the film.", "interface_dipole_eV": "How far joining raises the film's levels against the substrate's, from where a common vacuum level puts them."}, "search": ["the learned potential PET-MAD, with D3's dispersion, relaxed 32 placings, and has a work of separation of 1.30 J/m² for this one", "Y₂GeO₅ ends, before relaxing and in one cell of its face, in O₂, Y₂O₂ at 0.4 Å, Ge₂O₂ at 1.0 Å, Y₂O₂ at 1.9 Å", "PdCoO₂ ends, before relaxing and in one cell of its face, in O, PdCo at 0.5 Å, O at 1.1 Å, O at 2.4 Å"], "other_endings": [], "bonding": "shortest distance across 1.92 Å (Co–O, the film's atom first); contacts within 1.17 times their covalent radii and 0.7 Å of both atoms' shortest: Co–O 3.4 per nm² at 1.92–1.99 Å, Pd–O 1.1 per nm² at 2.15 Å, O–Y 3.4 per nm² at 2.30–2.47 Å, Co–Y 1.1 per nm² at 2.97 Å, Pd–Y 3.4 per nm² at 3.16–3.57 Å", "structure": {"cell_A": [[6.804, 0.0, 0.0], [0.0, 12.879, 0.0], [0.0, 0.0, 44.8]], "symbols": "O O O O Y Y O O Ge Ge Y Y O O O O O O O O Y Y Ge Ge O O Y Y O O O O O O O O Y Y O O Ge Ge Y Y O O O O O O O O Y Y Ge Ge O O Y Y O O O O O O O O Y Y O O Ge Ge Y Y O O O O O O O O Y Y Ge Ge O O Y Y O O O O O O O O Y Y O O Ge Ge Y Y O O O O O O O O Y Y Ge Ge O O Y Y O O O O O Co Pd O O Co Pd O O Co Pd O O Co Pd O O Co Pd O O Co Pd O O Co Pd O O Co Pd O O Co Pd O O Co Pd O O Co Pd O O Co Pd O O Co Pd O O Co Pd O O Co Pd O O Co Pd O O Co Pd O O Co Pd O O Co Pd O O Co Pd O O Co Pd O O Co Pd O O Co Pd O O Co Pd O O Co Pd O", "substrate_atoms": 128, "positions_from_the_learned_potential_A": [[1.63, 6.47, 6.87], [1.79, 0.03, 6.86], [0.5, 9.28, 6.69], [2.93, 2.85, 6.72], [1.6, 4.4, 7.46], [1.81, 10.84, 7.45], [3.9, 10.44, 7.75], [6.31, 4.01, 7.75], [0.85, 7.83, 7.59], [2.56, 1.39, 7.6], [5.95, 1.99, 8.56], [4.25, 8.42, 8.56], [1.99, 8.57, 8.77], [1.4, 2.13, 8.77], [3.96, 0.9, 8.58], [6.25, 7.34, 8.56], [6.32, 12.65, 9.16], [3.88, 6.21, 9.16], [1.36, 4.98, 9.65], [2.04, 11.42, 9.65], [4.31, 11.71, 9.53], [5.9, 5.28, 9.52], [2.77, 5.74, 10.42], [0.63, 12.18, 10.42], [6.06, 3.07, 10.39], [4.14, 9.51, 10.39], [1.75, 9.24, 10.93], [1.66, 2.79, 10.93], [3.41, 4.28, 11.15], [6.8, 10.72, 11.14], [2.37, 7.05, 11.46], [1.04, 0.61, 11.46], [4.43, 12.03, 11.82], [5.78, 5.59, 11.82], [3.41, 1.9, 12.16], [6.79, 8.34, 12.16], [5.05, 9.83, 12.37], [5.15, 3.39, 12.37], [0.67, 3.07, 12.86], [2.73, 9.5, 12.86], [4.05, 0.45, 12.9], [6.16, 6.89, 12.9], [2.51, 7.35, 13.68], [0.89, 0.91, 13.68], [5.44, 1.17, 13.74], [4.77, 7.61, 13.74], [0.49, 6.39, 14.14], [2.91, 12.83, 14.14], [2.91, 5.19, 14.25], [0.49, 11.63, 14.25], [4.77, 10.41, 14.65], [5.44, 3.97, 14.65], [0.89, 4.23, 14.71], [2.51, 10.67, 14.71], [6.16, 11.14, 15.48], [4.05, 4.7, 15.48], [2.73, 8.52, 15.53], [0.67, 2.08, 15.53], [5.15, 1.76, 16.01], [5.05, 8.2, 16.01], [6.79, 9.68, 16.22], [3.41, 3.24, 16.22], [5.75, 12.45, 16.53], [4.46, 6.01, 16.53], [1.05, 4.54, 16.96], [2.35, 10.98, 16.96], [0.01, 7.31, 17.26], [3.39, 0.87, 17.26], [1.65, 2.36, 17.47], [1.75, 8.8, 17.47], [4.07, 8.48, 17.96], [6.13, 2.04, 17.96], [0.65, 5.86, 18.01], [2.75, 12.3, 18.01], [5.91, 12.76, 18.78], [4.29, 6.32, 18.78], [2.03, 6.58, 18.84], [1.37, 0.14, 18.84], [3.89, 11.8, 19.24], [6.31, 5.36, 19.24], [6.31, 10.6, 19.35], [3.89, 4.16, 19.35], [1.37, 2.94, 19.75], [2.03, 9.38, 19.75], [4.29, 9.64, 19.81], [5.91, 3.2, 19.81], [2.75, 3.67, 20.58], [0.65, 10.11, 20.58], [6.13, 1.05, 20.63], [4.07, 7.49, 20.63], [1.75, 7.17, 21.11], [1.65, 0.73, 21.11], [3.42, 2.2, 21.28], [6.77, 8.63, 21.24], [2.34, 4.97, 21.64], [1.06, 11.43, 21.62], [4.4, 9.92, 22.06], [5.82, 3.47, 22.04], [3.29, 12.69, 22.52], [0.06, 6.26, 22.45], [5.03, 7.72, 22.53], [5.16, 1.27, 22.52], [0.72, 1.12, 23.13], [2.7, 7.49, 23.12], [4.08, 11.23, 23.12], [6.14, 4.79, 23.08], [2.37, 5.35, 23.9], [1.07, 11.84, 23.91], [5.55, 12.03, 23.7], [4.67, 5.5, 23.74], [0.29, 4.43, 24.51], [3.13, 10.82, 24.54], [2.7, 3.16, 24.51], [0.67, 9.63, 24.19], [4.99, 8.19, 24.81], [5.27, 1.87, 24.7], [0.75, 2.15, 25.1], [2.59, 8.57, 25.14], [6.33, 9.16, 25.41], [3.92, 2.56, 25.59], [3.04, 6.42, 25.68], [0.49, 0.08, 25.75], [5.13, 12.6, 25.91], [5.05, 6.03, 25.9], [0.53, 8.05, 26.3], [3.19, 1.13, 26.34], [5.76, 10.52, 26.26], [4.55, 3.88, 26.51], [6.79, 0.9, 38.11], [0.21, 12.02, 37.57], [5.1, 1.67, 37.52], [1.94, 12.77, 37.11], [6.67, 12.21, 35.77], [1.52, 0.11, 35.27], [4.92, 0.12, 35.24], [1.81, 11.2, 34.73], [1.07, 0.35, 33.44], [1.37, 11.44, 32.92], [6.13, 1.13, 32.92], [3.03, 12.22, 32.37], [0.91, 11.67, 31.09], [2.57, 12.46, 30.55], [5.97, 12.45, 30.56], [4.23, 0.36, 30.0], [2.11, 12.7, 28.73], [3.75, 0.67, 28.2], [0.38, 0.63, 28.23], [5.45, 1.39, 27.62], [1.35, 3.47, 38.11], [1.57, 1.72, 37.57], [6.46, 4.25, 37.52], [3.3, 2.47, 37.11], [1.22, 1.91, 35.77], [2.88, 2.69, 35.27], [6.28, 2.69, 35.24], [3.17, 0.9, 34.73], [2.43, 2.93, 33.44], [2.73, 1.13, 32.92], [0.69, 3.71, 32.92], [4.39, 1.91, 32.38], [2.29, 1.36, 31.1], [3.95, 2.15, 30.56], [0.53, 2.13, 30.57], [5.62, 2.93, 30.02], [3.51, 2.45, 28.76], [5.2, 3.22, 28.2], [1.74, 3.2, 28.3], [0.06, 3.96, 27.66], [2.71, 6.05, 38.11], [2.93, 4.29, 37.57], [1.01, 6.82, 37.52], [4.66, 5.04, 37.11], [2.58, 4.48, 35.77], [4.24, 5.26, 35.27], [0.84, 5.27, 35.24], [4.53, 3.47, 34.73], [3.79, 5.5, 33.44], [4.09, 3.71, 32.92], [2.05, 6.28, 32.92], [5.75, 4.48, 32.4], [3.66, 3.94, 31.11], [5.31, 4.72, 30.59], [1.9, 4.72, 30.65], [0.16, 5.51, 30.17], [4.92, 4.99, 28.77], [6.68, 5.66, 28.35], [3.11, 5.75, 28.36], [1.4, 6.42, 27.85], [4.07, 8.62, 38.11], [4.29, 6.87, 37.57], [2.38, 9.4, 37.52], [6.02, 7.62, 37.11], [3.94, 7.06, 35.77], [5.6, 7.84, 35.27], [2.2, 7.84, 35.24], [5.9, 6.05, 34.73], [5.16, 8.08, 33.44], [5.45, 6.28, 32.92], [3.41, 8.86, 32.92], [0.31, 7.07, 32.39], [5.0, 6.53, 31.12], [6.66, 7.31, 30.58], [3.25, 7.32, 30.59], [1.51, 8.1, 30.0], [6.22, 7.49, 28.74], [1.08, 8.23, 28.15], [4.43, 8.27, 28.21], [2.72, 9.1, 27.53], [5.43, 11.2, 38.11], [5.65, 9.45, 37.57], [3.74, 11.98, 37.52], [0.58, 10.2, 37.11], [5.3, 9.63, 35.77], [0.16, 10.42, 35.27], [3.56, 10.42, 35.24], [0.45, 8.62, 34.73], [6.52, 10.65, 33.44], [0.01, 8.86, 32.92], [4.77, 11.43, 32.92], [1.67, 9.64, 32.37], [6.36, 9.1, 31.1], [1.21, 9.88, 30.54], [4.6, 9.88, 30.59], [2.86, 10.66, 30.01], [0.77, 10.08, 28.69], [2.46, 10.87, 28.21], [5.79, 10.92, 28.36], [4.06, 11.74, 27.74]], "relaxed_positions_A": [[1.63, 6.47, 6.87], [1.79, 0.03, 6.86], [0.5, 9.28, 6.69], [2.93, 2.85, 6.72], [1.6, 4.4, 7.46], [1.81, 10.84, 7.45], [3.9, 10.44, 7.75], [6.31, 4.01, 7.75], [0.85, 7.83, 7.59], [2.56, 1.39, 7.6], [5.95, 1.99, 8.56], [4.25, 8.42, 8.56], [1.99, 8.57, 8.77], [1.4, 2.13, 8.77], [3.96, 0.9, 8.58], [6.25, 7.34, 8.56], [6.32, 12.65, 9.16], [3.88, 6.21, 9.16], [1.36, 4.98, 9.65], [2.04, 11.42, 9.65], [4.31, 11.71, 9.53], [5.9, 5.28, 9.52], [2.77, 5.74, 10.42], [0.63, 12.18, 10.42], [6.06, 3.07, 10.39], [4.14, 9.51, 10.39], [1.75, 9.24, 10.93], [1.66, 2.79, 10.93], [3.41, 4.28, 11.15], [6.8, 10.72, 11.14], [2.37, 7.05, 11.46], [1.04, 0.61, 11.46], [4.43, 12.03, 11.82], [5.78, 5.59, 11.82], [3.41, 1.9, 12.16], [6.79, 8.34, 12.16], [5.05, 9.83, 12.37], [5.15, 3.39, 12.37], [0.67, 3.07, 12.86], [2.73, 9.5, 12.86], [4.05, 0.45, 12.9], [6.16, 6.89, 12.9], [2.51, 7.35, 13.68], [0.89, 0.91, 13.68], [5.44, 1.17, 13.74], [4.77, 7.61, 13.74], [0.49, 6.39, 14.14], [2.91, 12.83, 14.14], [2.91, 5.19, 14.25], [0.49, 11.63, 14.25], [4.77, 10.41, 14.65], [5.44, 3.97, 14.65], [0.89, 4.23, 14.71], [2.51, 10.67, 14.71], [6.16, 11.14, 15.48], [4.05, 4.7, 15.48], [2.73, 8.52, 15.53], [0.67, 2.08, 15.53], [5.15, 1.76, 16.01], [5.05, 8.2, 16.01], [6.79, 9.68, 16.22], [3.41, 3.24, 16.22], [5.75, 12.45, 16.53], [4.46, 6.01, 16.53], [1.05, 4.54, 16.96], [2.35, 10.98, 16.96], [0.01, 7.31, 17.26], [3.39, 0.87, 17.26], [1.65, 2.36, 17.47], [1.75, 8.8, 17.47], [4.07, 8.48, 17.96], [6.13, 2.04, 17.96], [0.65, 5.86, 18.01], [2.75, 12.3, 18.01], [5.91, 12.76, 18.78], [4.29, 6.32, 18.78], [2.03, 6.58, 18.84], [1.37, 0.14, 18.84], [3.89, 11.8, 19.24], [6.31, 5.36, 19.24], [6.31, 10.6, 19.35], [3.89, 4.16, 19.35], [1.37, 2.94, 19.75], [2.03, 9.38, 19.75], [4.29, 9.64, 19.81], [5.91, 3.2, 19.81], [2.75, 3.67, 20.58], [0.65, 10.11, 20.58], [6.13, 1.05, 20.63], [4.07, 7.49, 20.63], [1.75, 7.17, 21.11], [1.65, 0.73, 21.11], [3.41, 2.2, 21.29], [6.78, 8.63, 21.25], [2.35, 4.97, 21.63], [1.05, 11.44, 21.61], [4.39, 9.91, 22.06], [5.83, 3.47, 22.04], [3.28, 12.69, 22.52], [0.05, 6.26, 22.44], [5.03, 7.73, 22.54], [5.15, 1.27, 22.52], [0.72, 1.12, 23.11], [2.7, 7.5, 23.12], [4.08, 11.23, 23.13], [6.13, 4.79, 23.08], [2.36, 5.35, 23.9], [1.07, 11.83, 23.9], [5.55, 12.04, 23.68], [4.66, 5.51, 23.74], [0.29, 4.43, 24.51], [3.13, 10.81, 24.54], [2.71, 3.17, 24.52], [0.67, 9.62, 24.18], [4.99, 8.19, 24.81], [5.28, 1.86, 24.69], [0.75, 2.15, 25.05], [2.59, 8.57, 25.13], [6.33, 9.17, 25.41], [3.93, 2.57, 25.6], [3.04, 6.42, 25.67], [0.51, 0.09, 25.71], [5.15, 12.6, 25.9], [5.05, 6.04, 25.91], [0.53, 8.06, 26.31], [3.22, 1.12, 26.35], [5.78, 10.55, 26.25], [4.58, 3.88, 26.52], [6.79, 0.91, 38.12], [0.2, 12.04, 37.58], [5.09, 1.69, 37.53], [1.93, 12.79, 37.12], [6.66, 12.23, 35.78], [1.52, 0.13, 35.27], [4.92, 0.13, 35.24], [1.81, 11.21, 34.74], [1.07, 0.37, 33.45], [1.37, 11.45, 32.92], [6.13, 1.14, 32.92], [3.03, 12.23, 32.39], [0.92, 11.68, 31.1], [2.58, 12.47, 30.56], [5.98, 12.47, 30.56], [4.24, 0.38, 30.01], [2.13, 12.72, 28.75], [3.77, 0.68, 28.21], [0.39, 0.65, 28.27], [5.46, 1.41, 27.63], [1.35, 3.49, 38.12], [1.56, 1.73, 37.58], [6.45, 4.26, 37.53], [3.29, 2.48, 37.12], [1.22, 1.92, 35.78], [2.88, 2.7, 35.27], [6.28, 2.71, 35.24], [3.17, 0.91, 34.74], [2.43, 2.94, 33.45], [2.73, 1.15, 32.92], [0.69, 3.72, 32.92], [4.39, 1.92, 32.39], [2.29, 1.38, 31.1], [3.96, 2.17, 30.57], [0.54, 2.14, 30.59], [5.62, 2.94, 30.04], [3.53, 2.46, 28.77], [5.21, 3.24, 28.21], [1.75, 3.2, 28.31], [0.07, 4.0, 27.69], [2.71, 6.06, 38.12], [2.92, 4.31, 37.58], [1.01, 6.84, 37.53], [4.66, 5.06, 37.12], [2.58, 4.5, 35.78], [4.24, 5.28, 35.27], [0.83, 5.28, 35.24], [4.53, 3.49, 34.74], [3.79, 5.52, 33.45], [4.09, 3.72, 32.92], [2.05, 6.3, 32.92], [5.75, 4.5, 32.41], [3.65, 3.95, 31.11], [5.31, 4.74, 30.6], [1.9, 4.73, 30.64], [0.16, 5.52, 30.17], [4.92, 4.99, 28.79], [6.68, 5.69, 28.36], [3.11, 5.75, 28.39], [1.4, 6.43, 27.86], [4.07, 8.64, 38.12], [4.28, 6.89, 37.58], [2.37, 9.41, 37.53], [6.02, 7.64, 37.12], [3.94, 7.07, 35.78], [5.6, 7.86, 35.27], [2.2, 7.86, 35.24], [5.89, 6.06, 34.74], [5.15, 8.09, 33.45], [5.45, 6.3, 32.92], [3.41, 8.87, 32.92], [0.31, 7.09, 32.4], [5.0, 6.54, 31.12], [6.67, 7.33, 30.59], [3.26, 7.34, 30.6], [1.52, 8.11, 30.02], [6.23, 7.51, 28.77], [1.09, 8.23, 28.16], [4.43, 8.28, 28.24], [2.73, 9.12, 27.54], [5.43, 11.22, 38.12], [5.65, 9.46, 37.58], [3.73, 11.99, 37.53], [0.57, 10.21, 37.12], [5.3, 9.65, 35.78], [0.15, 10.43, 35.27], [3.56, 10.44, 35.24], [0.45, 8.64, 34.74], [6.51, 10.67, 33.45], [0.01, 8.87, 32.92], [4.77, 11.45, 32.92], [1.67, 9.66, 32.38], [6.36, 9.12, 31.1], [1.22, 9.89, 30.54], [4.61, 9.89, 30.59], [2.87, 10.67, 30.02], [0.77, 10.09, 28.71], [2.46, 10.89, 28.22], [5.79, 10.92, 28.37], [4.06, 11.74, 27.74]], "largest_force_eV_per_A": 0.026}, "notes_on_the_results": {"known_limit": "Against measurements of liquid metals on crystals with a gap, this method's works of separation did worse than predicting no change. They are those of ideal, clean faces, and can be many times the measured ones, above all on diamond, SiC and nitrides. Our DFT code often warns that a k-mesh, which is shifted off Γ, lacks the crystal's symmetry. For 107 bulk crystals with that warning, the HSE06 gaps were within 0.1 eV of VASP's. Its effect on the slabs is untested. "}, "run_times": ["structure search with the learned potential PET-MAD and D3 (228 atoms): 1,314 s on 16 vCPUs (AMD EPYC).", "r²SCAN+rVV10 potentials and edges of a bulk crystal in our DFT code (32 atoms): 24 s on 16 vCPUs (Intel Xeon).", "HSE06 band edges of a bulk crystal in our DFT code (32 atoms): 8 s on 60 vCPUs (AMD EPYC).", "r²SCAN+rVV10 relaxation of a slab in our DFT code, 3 runs (100 to 228 atoms): 132 to 1,462 s each on 16 vCPUs (AMD EPYC, Intel Xeon).", "r²SCAN+rVV10 single point of a slab in our DFT code (228 atoms): 448 s on 60 vCPUs (AMD EPYC).", "r²SCAN+rVV10 single point of a slab in our DFT code, 2 runs (100 to 128 atoms): 150 to 171 s each on 16 vCPUs (AMD EPYC)."]}